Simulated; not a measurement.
{"series": "On InF₃(01-12), one In atom takes one py after another", "what_changes": "their number", "about": "These values are gathered from the members' own records, and the series may have further members that aren't given here. A pair of members is compared in the methods that have both. The methods disagree on it if two put it in opposite orders, each by more than any stated margin, and it's otherwise too close to tell if one is within that margin. Signs are counted likewise. A percentage is null where the mean size is within the margin. Agreement between methods doesn't show that they're right.", "quantities": [{"quantity": "the energy to take up the last ligand, in eV", "methods_and_checks": ["A model of a step in thermal atomic layer etching. Materials and reagents are varied systematically, so this pair needn't be a known or workable etch. Each value is the energy of its equation's right side less the left, so a large positive one is a very unfavourable step. What isn't in square brackets is a gas. Each gas is the one written molecule, though some would condense or form dimers, as those of Al and Ga do strongly. Plane-wave PAW DFT, with no zero-point terms. Learned potentials proposed the structures, r²SCAN+rVV10 converged them, and any other method is a single point on those. RPBE has no dispersion term, so can put a state that dispersion binds, as it does a large adsorbed molecule, far too high. This sort of step hasn't been checked against measurements on surfaces. With two or more ligands on the atom, one search alone can miss a far lower form. "], "members": [{"member": "1", "note": "[surface] + pyridine → [In with 1 py]. py is pyridine.", "r²SCAN+rVV10": -1.24, "HSE06-D3(BJ)": -1.13, "rev-vdW-DF2": -1.12, "RPBE": -0.33, "ωB97M-V": -1.2}, {"member": "2", "note": "[In with 1 py] + pyridine → [In with 2 py]. With 2 py, 2 of the surface's own F have gone to new sites, and that state's energy includes this, on which the methods can differ much. py is pyridine. By a learned potential, the surface with 2 py on its In atom is metastable by about 0.7 eV.", "r²SCAN+rVV10": -0.82, "HSE06-D3(BJ)": -0.96, "rev-vdW-DF2": -0.87, "RPBE": -0.42, "ωB97M-V": -0.84}], "agreement": {"margin": 0.03, "all methods but RPBE": {"on_each_member's_sign": {"agree": 2, "disagree": 0}, "on_each_pair's_order": {"agree": 1, "disagree": 0}}, "all methods": {"on_each_member's_sign": {"agree": 2, "disagree": 0}, "on_each_pair's_order": {"agree": 0, "disagree": 1}}, "HSE06-D3(BJ) against r²SCAN+rVV10": {"on_each_member's_sign": {"agree": 2, "disagree": 0}, "on_each_pair's_order": {"agree": 1, "disagree": 0}, "mean_difference": -0.015, "mean_absolute_difference_as_percent_of_the_mean_size": 12.1, "mean_absolute_difference_in_changes_between_members_as_percent_of_their_mean_size": 59.5}, "rev-vdW-DF2 against r²SCAN+rVV10": {"on_each_member's_sign": {"agree": 2, "disagree": 0}, "on_each_pair's_order": {"agree": 1, "disagree": 0}, "mean_difference": 0.035, "mean_absolute_difference_as_percent_of_the_mean_size": 8.3, "mean_absolute_difference_in_changes_between_members_as_percent_of_their_mean_size": 40.5}, "ωB97M-V against r²SCAN+rVV10": {"on_each_member's_sign": {"agree": 2, "disagree": 0}, "on_each_pair's_order": {"agree": 1, "disagree": 0}, "mean_difference": 0.01, "mean_absolute_difference_as_percent_of_the_mean_size": 2.9, "mean_absolute_difference_in_changes_between_members_as_percent_of_their_mean_size": 14.3}, "RPBE against r²SCAN+rVV10": {"on_each_member's_sign": {"agree": 2, "disagree": 0}, "on_each_pair's_order": {"agree": 0, "disagree": 1}, "mean_difference": 0.655, "mean_absolute_difference_as_percent_of_the_mean_size": 63.6, "mean_absolute_difference_in_changes_between_members_as_percent_of_their_mean_size": 121.4}}}, {"quantity": "the energy for the atom to leave with its ligands, in eV", "methods_and_checks": ["A model of a step in thermal atomic layer etching. Materials and reagents are varied systematically, so this pair needn't be a known or workable etch. Each value is the energy of its equation's right side less the left, so a large positive one is a very unfavourable step. What isn't in square brackets is a gas. Each gas is the one written molecule, though some would condense or form dimers, as those of Al and Ga do strongly. Plane-wave PAW DFT, with no zero-point terms. Learned potentials proposed the structures, r²SCAN+rVV10 converged them, and any other method is a single point on those. RPBE has no dispersion term, so can put a state that dispersion binds, as it does a large adsorbed molecule, far too high. This sort of step hasn't been checked against measurements on surfaces. With two or more ligands on the atom, one search alone can miss a far lower form. "], "members": [{"member": "1", "note": "[In with 1 py] → [vacancy] + InF₃(py).", "r²SCAN+rVV10": 4.42, "HSE06-D3(BJ)": 3.93, "rev-vdW-DF2": 3.44, "RPBE": 1.62, "ωB97M-V": 4.23}, {"member": "2", "note": "[In with 2 py] → [vacancy] + InF₃(py)₂. With 2 py, 2 of the surface's own F have gone to new sites, and that state's energy includes this, on which the methods can differ much. By a learned potential, the surface with 2 py on its In atom is metastable by about 0.7 eV.", "r²SCAN+rVV10": 4.04, "HSE06-D3(BJ)": 3.81, "rev-vdW-DF2": 3.28, "RPBE": 1.39, "ωB97M-V": 3.93}], "agreement": {"margin": 0.03, "all methods but RPBE": {"on_each_member's_sign": {"agree": 2, "disagree": 0}, "on_each_pair's_order": {"agree": 1, "disagree": 0}}, "all methods": {"on_each_member's_sign": {"agree": 2, "disagree": 0}, "on_each_pair's_order": {"agree": 1, "disagree": 0}}, "HSE06-D3(BJ) against r²SCAN+rVV10": {"on_each_member's_sign": {"agree": 2, "disagree": 0}, "on_each_pair's_order": {"agree": 1, "disagree": 0}, "mean_difference": -0.36, "mean_absolute_difference_as_percent_of_the_mean_size": 8.5, "mean_absolute_difference_in_changes_between_members_as_percent_of_their_mean_size": 68.4}, "rev-vdW-DF2 against r²SCAN+rVV10": {"on_each_member's_sign": {"agree": 2, "disagree": 0}, "on_each_pair's_order": {"agree": 1, "disagree": 0}, "mean_difference": -0.87, "mean_absolute_difference_as_percent_of_the_mean_size": 20.6, "mean_absolute_difference_in_changes_between_members_as_percent_of_their_mean_size": 57.9}, "ωB97M-V against r²SCAN+rVV10": {"on_each_member's_sign": {"agree": 2, "disagree": 0}, "on_each_pair's_order": {"agree": 1, "disagree": 0}, "mean_difference": -0.15, "mean_absolute_difference_as_percent_of_the_mean_size": 3.5, "mean_absolute_difference_in_changes_between_members_as_percent_of_their_mean_size": 21.1}, "RPBE against r²SCAN+rVV10": {"on_each_member's_sign": {"agree": 2, "disagree": 0}, "on_each_pair's_order": {"agree": 1, "disagree": 0}, "mean_difference": -2.73, "mean_absolute_difference_as_percent_of_the_mean_size": 64.4, "mean_absolute_difference_in_changes_between_members_as_percent_of_their_mean_size": 39.5}}}, {"quantity": "the energy of the whole removal from this site, in eV", "methods_and_checks": ["A model of a step in thermal atomic layer etching. Materials and reagents are varied systematically, so this pair needn't be a known or workable etch. Each value is the energy of its equation's right side less the left, so a large positive one is a very unfavourable step. What isn't in square brackets is a gas. Each gas is the one written molecule, though some would condense or form dimers, as those of Al and Ga do strongly. Plane-wave PAW DFT, with no zero-point terms. Learned potentials proposed the structures, r²SCAN+rVV10 converged them, and any other method is a single point on those. RPBE has no dispersion term, so can put a state that dispersion binds, as it does a large adsorbed molecule, far too high. This sort of step hasn't been checked against measurements on surfaces. With two or more ligands on the atom, one search alone can miss a far lower form. "], "members": [{"member": "1", "note": "[surface] + pyridine → [vacancy] + InF₃(py).", "r²SCAN+rVV10": 3.17, "HSE06-D3(BJ)": 2.8, "rev-vdW-DF2": 2.32, "RPBE": 1.29, "ωB97M-V": 3.03}, {"member": "2", "note": "[surface] + 2 pyridine → [vacancy] + InF₃(py)₂.", "r²SCAN+rVV10": 1.98, "HSE06-D3(BJ)": 1.72, "rev-vdW-DF2": 1.29, "RPBE": 0.64, "ωB97M-V": 1.89}], "agreement": {"margin": 0.03, "all methods but RPBE": {"on_each_member's_sign": {"agree": 2, "disagree": 0}, "on_each_pair's_order": {"agree": 1, "disagree": 0}}, "all methods": {"on_each_member's_sign": {"agree": 2, "disagree": 0}, "on_each_pair's_order": {"agree": 1, "disagree": 0}}, "HSE06-D3(BJ) against r²SCAN+rVV10": {"on_each_member's_sign": {"agree": 2, "disagree": 0}, "on_each_pair's_order": {"agree": 1, "disagree": 0}, "mean_difference": -0.315, "mean_absolute_difference_as_percent_of_the_mean_size": 12.2, "mean_absolute_difference_in_changes_between_members_as_percent_of_their_mean_size": 9.2}, "rev-vdW-DF2 against r²SCAN+rVV10": {"on_each_member's_sign": {"agree": 2, "disagree": 0}, "on_each_pair's_order": {"agree": 1, "disagree": 0}, "mean_difference": -0.77, "mean_absolute_difference_as_percent_of_the_mean_size": 29.9, "mean_absolute_difference_in_changes_between_members_as_percent_of_their_mean_size": 13.4}, "ωB97M-V against r²SCAN+rVV10": {"on_each_member's_sign": {"agree": 2, "disagree": 0}, "on_each_pair's_order": {"agree": 1, "disagree": 0}, "mean_difference": -0.115, "mean_absolute_difference_as_percent_of_the_mean_size": 4.5, "mean_absolute_difference_in_changes_between_members_as_percent_of_their_mean_size": 4.2}, "RPBE against r²SCAN+rVV10": {"on_each_member's_sign": {"agree": 2, "disagree": 0}, "on_each_pair's_order": {"agree": 1, "disagree": 0}, "mean_difference": -1.61, "mean_absolute_difference_as_percent_of_the_mean_size": 62.5, "mean_absolute_difference_in_changes_between_members_as_percent_of_their_mean_size": 45.4}}}, {"quantity": "the energy of the whole removal from the bulk crystal, in eV", "methods_and_checks": ["A model of a step in thermal atomic layer etching. Materials and reagents are varied systematically, so this pair needn't be a known or workable etch. Each value is the energy of its equation's right side less the left, so a large positive one is a very unfavourable step. What isn't in square brackets is a gas. Each gas is the one written molecule, though some would condense or form dimers, as those of Al and Ga do strongly. Plane-wave PAW DFT, with no zero-point terms. Learned potentials proposed the structures, r²SCAN+rVV10 converged them, and any other method is a single point on those. RPBE has no dispersion term, so can put a state that dispersion binds, as it does a large adsorbed molecule, far too high. This sort of step hasn't been checked against measurements on surfaces. With two or more ligands on the atom, one search alone can miss a far lower form. "], "members": [{"member": "1", "note": "[In's share of the crystal] + pyridine → InF₃(py).", "r²SCAN+rVV10": 1.98, "HSE06-D3(BJ)": 1.72, "rev-vdW-DF2": 1.41, "RPBE": 0.74, "ωB97M-V": 1.86}, {"member": "2", "note": "[In's share of the crystal] + 2 pyridine → InF₃(py)₂.", "r²SCAN+rVV10": 0.79, "HSE06-D3(BJ)": 0.64, "rev-vdW-DF2": 0.38, "RPBE": 0.09, "ωB97M-V": 0.72}], "agreement": {"margin": 0.03, "all methods but RPBE": {"on_each_member's_sign": {"agree": 2, "disagree": 0}, "on_each_pair's_order": {"agree": 1, "disagree": 0}}, "all methods": {"on_each_member's_sign": {"agree": 2, "disagree": 0}, "on_each_pair's_order": {"agree": 1, "disagree": 0}}, "HSE06-D3(BJ) against r²SCAN+rVV10": {"on_each_member's_sign": {"agree": 2, "disagree": 0}, "on_each_pair's_order": {"agree": 1, "disagree": 0}, "mean_difference": -0.205, "mean_absolute_difference_as_percent_of_the_mean_size": 14.8, "mean_absolute_difference_in_changes_between_members_as_percent_of_their_mean_size": 9.2}, "rev-vdW-DF2 against r²SCAN+rVV10": {"on_each_member's_sign": {"agree": 2, "disagree": 0}, "on_each_pair's_order": {"agree": 1, "disagree": 0}, "mean_difference": -0.49, "mean_absolute_difference_as_percent_of_the_mean_size": 35.4, "mean_absolute_difference_in_changes_between_members_as_percent_of_their_mean_size": 13.4}, "ωB97M-V against r²SCAN+rVV10": {"on_each_member's_sign": {"agree": 2, "disagree": 0}, "on_each_pair's_order": {"agree": 1, "disagree": 0}, "mean_difference": -0.095, "mean_absolute_difference_as_percent_of_the_mean_size": 6.9, "mean_absolute_difference_in_changes_between_members_as_percent_of_their_mean_size": 4.2}, "RPBE against r²SCAN+rVV10": {"on_each_member's_sign": {"agree": 2, "disagree": 0}, "on_each_pair's_order": {"agree": 1, "disagree": 0}, "mean_difference": -0.97, "mean_absolute_difference_as_percent_of_the_mean_size": 70.0, "mean_absolute_difference_in_changes_between_members_as_percent_of_their_mean_size": 45.4}}}]}